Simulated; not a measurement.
{"series": "Core-level shifts of N in zinc-blende GaAs", "what_changes": "its site, its partner and the charge", "about": "These values are gathered from the members' own records, and the series may have further members that aren't given here. A pair of members is compared in the methods that have both. The methods disagree on it if two put it in opposite orders, each by more than any stated margin, and it's otherwise too close to tell if one is within that margin. Signs are counted likewise. A percentage is null where the mean size is within the margin. Agreement between methods doesn't show that they're right.", "quantities": [{"quantity": "its N 1s shift, against the line of N_As(0) in the same crystal, in eV", "methods_and_checks": ["Each is a ΔSCF shift in VASP, with a whole core hole, on r²SCAN's structure in a cell of 216 sites, and is positive for a higher binding energy. A small v is a vacancy. This method missed its lab check: r²SCAN's shifts of hosts' atoms were a mean 56% off those measured for the same bonds at surfaces, at interfaces and in films, mostly too large at charged defects and too small at neutral ones, and its shifts of guests were 89% off. That of Si–H in silicon had the wrong sign, and no metal's line was checked. With one k-point, atoms that should be alike beside a deep defect in silicon can differ in their places and shifts, and the most shifted of them is the one given. This host's narrow gap probably gives it the same error."], "members": [{"member": "As_Ga–N_As(0)", "note": "The N has 3 Ga at 1.92 to 1.93 Å.", "r²SCAN": -1.37, "HSE06": -1.44, "PBEsol": -1.24}, {"member": "Be_Ga–N_As(-1)", "note": "The N has 1 Be at 1.77 Å and 3 Ga at 2.06 to 2.07 Å.", "r²SCAN": -0.37, "HSE06": -0.38, "PBEsol": -0.35}, {"member": "Cu_Ga–N_As(-2)", "note": "The N has 3 Ga at 1.99 Å and 1 Cu at 2.10 Å.", "r²SCAN": -0.91, "HSE06": -0.99, "PBEsol": -0.82}, {"member": "Ga_As–N_As(-2)", "note": "The N has 4 Ga at 2.03 to 2.12 Å. With the hole the far atoms feel only part of the charge that they do of a hole in the perfect crystal (72% in PBEsol). So some charge may have fallen towards that hole, or another final state may lie close by, and this shift is less sure.", "r²SCAN": -0.59, "HSE06": -0.61, "PBEsol": -0.56}, {"member": "Mg_Ga–N_As(-1)", "note": "The N has 3 Ga at 2.02 Å and 1 Mg at 2.12 Å.", "r²SCAN": -0.65, "HSE06": -0.68, "PBEsol": -0.63}, {"member": "N_As–H_i(+1)", "note": "The N has 1 H at 1.03 Å and 3 Ga at 2.07 Å. With the hole the far atoms feel only part of the charge that they do of a hole in the perfect crystal (75% in PBEsol). So some charge may have fallen towards that hole, or another final state may lie close by, and this shift is less sure.", "r²SCAN": 0.81, "HSE06": 0.8, "PBEsol": 0.7}, {"member": "N_As–O_As(+1)", "note": "The N has 4 Ga at 1.97 to 2.11 Å.", "r²SCAN": 0.34, "HSE06": 0.35, "PBEsol": 0.31}, {"member": "N_As–S_As(+1)", "note": "The N has 4 Ga at 2.03 to 2.10 Å.", "r²SCAN": 0.29, "HSE06": 0.3, "PBEsol": 0.27}, {"member": "N_As–Se_As(+1)", "note": "The N has 4 Ga at 2.03 to 2.09 Å. With the hole the far atoms feel only part of the charge that they do of a hole in the perfect crystal (74% in PBEsol). So some charge may have fallen towards that hole, or another final state may lie close by, and this shift is less sure.", "r²SCAN": 0.29, "HSE06": 0.29, "PBEsol": 0.27}, {"member": "N_As–Si_As(-1)", "note": "The N has 4 Ga at 2.05 to 2.10 Å. With the hole the far atoms feel only part of the charge that they do of a hole in the perfect crystal (56% in PBEsol). So some charge may have fallen towards that hole, or another final state may lie close by, and this shift is less sure.", "r²SCAN": -0.28, "HSE06": -0.28, "PBEsol": -0.26}, {"member": "N_As–Si_Ga(-1)", "note": "The N has 1 Si at 1.72 Å and 2 Ga at 1.96 to 1.97 Å.", "r²SCAN": -1.14, "HSE06": -1.22, "PBEsol": -1.07}, {"member": "N_As–Sn_Ga(-1)", "note": "The N has 3 Ga at 1.93 to 1.94 Å. With the hole the far atoms feel only part of the charge that they do of a hole in the perfect crystal (74% in PBEsol). So some charge may have fallen towards that hole, or another final state may lie close by, and this shift is less sure.", "r²SCAN": -1.68, "HSE06": -1.75, "PBEsol": -1.51}, {"member": "N_As–Te_As(+1)", "note": "The N has 4 Ga at 2.03 to 2.08 Å. With the hole the far atoms feel only part of the charge that they do of a hole in the perfect crystal (74% in PBEsol). So some charge may have fallen towards that hole, or another final state may lie close by, and this shift is less sure.", "r²SCAN": 0.28, "HSE06": 0.29, "PBEsol": 0.26}, {"member": "N_As–Zn_Ga(-1)", "note": "The N has 3 Ga at 2.02 Å and 1 Zn at 2.12 Å.", "r²SCAN": -0.51, "HSE06": -0.54, "PBEsol": -0.46}, {"member": "N_As–v_As(+1)", "note": "The N has 4 Ga at 1.97 to 2.11 Å.", "r²SCAN": 0.35, "HSE06": 0.37, "PBEsol": 0.31}, {"member": "N_As–v_As(+3)", "note": "The N has 4 Ga at 1.97 to 2.12 Å.", "r²SCAN": 0.74, "HSE06": 0.76, "PBEsol": 0.7}, {"member": "N_As–v_As(-1)", "note": "The N has 4 Ga at 2.04 to 2.11 Å.", "r²SCAN": -0.43, "HSE06": -0.44, "PBEsol": -0.41}, {"member": "N_As–v_Ga(-3)", "note": "The N has 3 Ga at 1.92 Å.", "r²SCAN": -1.85, "HSE06": -1.93, "PBEsol": -1.75}, {"member": "N_i(+1)", "note": "The N has 1 Ga at 1.87 Å and 2 As at 1.90 Å.", "r²SCAN": -0.15, "HSE06": -0.2, "PBEsol": -0.17}, {"member": "N_i(-1)", "note": "The N has 1 As at 1.84 Å and 2 Ga at 1.87 to 1.91 Å.", "r²SCAN": -1.89, "HSE06": -1.99, "PBEsol": -1.73}], "agreement": {"margin": 0.1, "all methods": {"on_each_member's_sign": {"agree": 20, "disagree": 0}, "on_each_pair's_order": {"agree": 172, "disagree": 0, "too_close_to_tell": 18}}, "HSE06 against r²SCAN": {"on_each_member's_sign": {"agree": 20, "disagree": 0}, "on_each_pair's_order": {"agree": 172, "disagree": 0, "too_close_to_tell": 18}, "mean_difference": -0.0285, "mean_absolute_difference_as_percent_of_the_mean_size": 4.8, "mean_absolute_difference_in_changes_between_members_as_percent_of_their_mean_size": 4.6}, "PBEsol against r²SCAN": {"on_each_member's_sign": {"agree": 20, "disagree": 0}, "on_each_pair's_order": {"agree": 172, "disagree": 0, "too_close_to_tell": 18}, "mean_difference": 0.029, "mean_absolute_difference_as_percent_of_the_mean_size": 7.9, "mean_absolute_difference_in_changes_between_members_as_percent_of_their_mean_size": 8.5}}}]}